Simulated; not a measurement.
{"formula": "MnSb2Te4", "space_group": "C2/m", "property": "magnetic ground state among collinear orders", "method": {"name": "r²SCAN+rVV10", "program": "dft", "known_error": "On insulators without a U in our tests, it told rightly whether a magnet has a net moment or is an antiferromagnet in 124 of 135, missed measured ordered moments by 0.4 μB on average, and gave an order to 9 of 22 that really have none. Its competing phases and elements may have used any of our builds. Put on one zero, their energies agreed within 0.13 meV per atom in nine of ten, but about one magnetic run in fifty ended in another state."}, "notes": ["The moments are spins alone, and a site's is that within a sphere whose radius is about 0.4 of its atom's shortest bond.", "A label such as Mn1 counts that element's sites, in the structure's order.", "The values with spin–orbit coupling rest on a further run, with no atom moved and the spins started along c. All the others leave it out.", "Without a U, the gap in r²SCAN+rVV10 of a compound with moments on an open d shell can be several times too narrow."], "caution": "Some of these results are doubtful; see the notes after them.", "structure": {"cell": {"a": 14.109, "b": 4.247, "c": 16.138, "beta": 115.37}, "sites": [["Mn", "2a", 0, 0, 0], ["Mn", "2d", 0, 0.5, 0.5], ["Sb", "4i", 0.1507, 0, 0.3789], ["Sb", "4i", 0.2229, 0, 0.8666], ["Te", "4i", 0.1571, 0, 0.5601], ["Te", "4i", 0.1601, 0, 0.1777], ["Te", "4i", 0.3866, 0, 0.0476], ["Te", "4i", 0.4906, 0, 0.3187]], "relaxed_in": "r²SCAN+rVV10", "starting_structure": "a guess, made by putting other elements into another crystal's structure, and relaxing or resizing it with learned potentials"}, "values": {"magnetic_order": "antiferromagnetic", "kind_of_order_is_decided_in_this_method": true, "net_moment_μB_per_formula_unit": 0.0, "site_moments_μB": {"Mn1": [4.36, -4.36], "Mn2": [4.39, -4.39], "Te2": [0.04, -0.04], "Te4": [0.03, -0.03]}, "with_spin_orbit": {"sizes_of_spin_moments_μB": {"Mn": 4.37}}, "without_it_on_the_same_k_points": {"sizes_of_spin_moments_μB": {"Mn": 4.37}}, "list_of_orders": [{"order": "the ground state's order (spins opposed in none of the Mn1–Mn1 pairs at 4.24 Å, none of the Mn2–Mn2 pairs at 4.24 Å, all of the Mn1–Mn1 pairs at 7.36 Å and all of the Mn1–Mn2 pairs at 8.15 Å)", "energy_meV_per_magnetic_atom": -17.2}, {"order": "spins opposed in none of the Mn1–Mn1 pairs at 4.24 Å, none of the Mn2–Mn2 pairs at 4.24 Å, all of the Mn1–Mn1 pairs at 7.36 Å and half of the Mn1–Mn2 pairs at 8.15 Å", "energy_meV_per_magnetic_atom": -16.7}, {"order": "spins opposed in none of the Mn1–Mn1 pairs at 4.24 Å, all of the Mn2–Mn2 pairs at 4.24 Å, all of the Mn1–Mn1 pairs at 7.36 Å and half of the Mn1–Mn2 pairs at 8.15 Å", "energy_meV_per_magnetic_atom": -15.4}, {"order": "spins opposed in all of the Mn1–Mn1 pairs at 4.24 Å, none of the Mn2–Mn2 pairs at 4.24 Å, half of the Mn1–Mn1 pairs at 7.36 Å and half of the Mn1–Mn2 pairs at 8.15 Å", "energy_meV_per_magnetic_atom": -13.4}, {"order": "parallel spins", "energy_meV_per_magnetic_atom": 0}]}, "ground_state": {"method": "r²SCAN+rVV10", "program": "dft", "energy_above_hull_meV_per_atom": 15}, "notes_on_the_results": {"notes": ["By their coarse meshes of k-points, the list's energies can be several meV off.", "Another structure of this formula, one built by analogy in space group R-3m, lies 7 meV per atom below the crystal.", "Spins are parallel out to 4.25 Å, and opposed in all of the Mn1–Mn1 pairs at 7.37 Å and in all of the Mn2–Mn2 pairs at 7.37 Å. The spins form alternating (100) layers, 6.4 Å apart.", "This is the lowest state found from 12 collinear starts. The list's distances and energies, per Mn, are from rougher runs with fewer k-points, on the structure relaxed from parallel spins. With the two compared states relaxed and with the full k-points, this state lies 18.0 meV per Mn below parallel spins. The list leaves out further states, from −15.1 up."]}}